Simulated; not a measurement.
{"formula": "Y3In4Ge", "space_group": "I4/mcm", "property": "plasma frequency and Fermi velocity", "method": {"name": "r²SCAN", "program": "The DFT code and BoltzTraP2 26.3.1", "known_error": "In our tests on 28 metals, its plasma frequencies missed the measured ones by 13% in the median and were mostly too high, most of all in the magnets Fe and FeSn, at 1.7 and 2.6 times the measured."}, "notes": ["BoltzTraP2 interpolated the bands from 2393 irreducible k-points. The sums over the Fermi surface are at 300 K, without spin–orbit coupling. The plasma frequency is Drude's, unscreened. All electrons are taken to have one mean free path λ, which isn't calculated. Correlations that make electrons heavier are left out."], "structure": {"cell": {"a": 8.309, "c": 11.534}, "sites": [["Y", "4a", 0, 0, 0.25], ["Y", "8h", 0.1628, 0.6628, 0], ["In", "16l", 0.144, 0.644, 0.3219], ["Ge", "4c", 0, 0, 0]], "relaxed_in": "r²SCAN", "starting_structure": "a guess, made by putting other elements into another crystal's structure, and relaxing or resizing it with learned potentials"}, "values": {"plasma_frequency_eV": 2.67, "rms_fermi_velocity_1e5_m_per_s": 3.78, "resistivity_times_mean_free_path_1e-16_ohm_m2": 30.0, "lowest_plasma_frequency_eV": 2.54, "highest_plasma_frequency_eV": 2.73, "resistivity_times_mean_free_path_along_best_axis_1e-16_ohm_m2": 28.3, "resistivity_times_mean_free_path_along_worst_axis_1e-16_ohm_m2": 34.1}, "ground_state": {"method": "r²SCAN", "program": "dft", "energy_above_hull_meV_per_atom": 42, "magnetic_order": "none"}, "notes_on_the_results": {"notes": ["The plasma frequency is 2.73 eV in the ab plane and 2.54 along c, with a root mean square of 2.67. On their own k-mesh, these sums have 0.48 states per eV and atom at the Fermi level.", "The resistivity times λ is 28.3 × 10⁻¹⁶ Ω m² in the ab plane and 34.1 along c, with a harmonic mean of 30.0."]}, "run_times": {"this_property": ["r²SCAN single point with band energies, 12 runs (16 atoms, 5×5×5 k-mesh): from 8 s (bands at 27 k-points) to 89 s (bands at 1,196 k-points) on 16 vCPUs (AMD EPYC), summing to 7.8 min.", "BoltzTraP2, band interpolation and Boltzmann transport, 6 runs (16 atoms, 7 bands): from 3 s (27 irreducible k-points) to 51 s (2,393 irreducible k-points) on 4 vCPUs (AMD EPYC), summing to 72 s.", "Together these used 2.2 vCPU-hours."]}}